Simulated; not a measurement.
{"formula": "Ac3Ru2O10", "space_group": "C2/m", "property": "plasma frequency and Fermi velocity", "method": {"name": "r²SCAN", "program": "The DFT code and BoltzTraP2 26.3.1", "known_error": "In our tests on 28 metals, its plasma frequencies missed the measured ones by 13% in the median and were mostly too high, most of all in the magnets Fe and FeSn, at 1.7 and 2.6 times the measured."}, "notes": ["BoltzTraP2 interpolated the bands from 1098 irreducible k-points. The sums over the Fermi surface are at 300 K, without spin–orbit coupling. The plasma frequency is Drude's, unscreened. All electrons are taken to have one mean free path λ, which isn't calculated. Correlations that make electrons heavier are left out.", "These are the figures of the magnetic order that is given, and can change much with that order.", "The remaining notes are on the crystal's structure and ground state.", "Without a U, r²SCAN can turn an insulating oxide or halide with moments into a metal.", "The magnetic orders were compared without spin–orbit coupling, which is strong on Ru, and can change which is lowest.", "r²SCAN can give a metal moments that are too large, or that the real one lacks, and can choose the wrong order."], "caution": "Some of these results are doubtful; see the notes after them.", "values": {"plasma_frequency_eV": 0.57, "rms_fermi_velocity_1e5_m_per_s": 0.99, "resistivity_times_mean_free_path_1e-16_ohm_m2": 160, "lowest_plasma_frequency_eV": 0.16, "highest_plasma_frequency_eV": 0.78, "resistivity_times_mean_free_path_along_best_axis_1e-16_ohm_m2": 88.6, "resistivity_times_mean_free_path_along_worst_axis_1e-16_ohm_m2": null}, "structure": {"cell": {"a": 8.045, "b": 8.129, "c": 7.144, "beta": 115.66}, "sites": [["Ac", "2a", 0, 0, 0], ["Ac", "4h", 0, 0.2565, 0.5], ["Ru", "4i", 0.3622, 0, 0.8187], ["O", "4i", 0.0984, 0, 0.7185], ["O", "4i", 0.317, 0, 0.5269], ["O", "4i", 0.3649, 0, 0.096], ["O", "8j", 0.1389, 0.268, 0.211]], "relaxed_in": "r²SCAN", "starting_structure": "a guess, made by putting other elements into another crystal's structure, and relaxing or resizing it with learned potentials"}, "ground_state": {"method": "r²SCAN", "program": "dft", "energy_above_hull_meV_per_atom": 0, "magnetic_order": "antiferromagnetic"}, "notes_on_the_results": {"notes": ["The plasma frequency is 0.78 eV at 12° from [10−1], 0.59 along b and 0.16 at 5° from [101], with a root mean square of 0.57. On their own k-mesh, these sums have 0.18 states per eV and atom at the Fermi level.", "The resistivity times λ is 88.6 × 10⁻¹⁶ Ω m² at 12° from [10−1], 146 along b and 1500 at 5° from [101], with a harmonic mean of 160. A product of over 999 isn't given as a value, since it is only rough, and the k-mesh's noise can make it far too low.", "A plasma frequency under 0.2 eV may be mostly the k-mesh's noise.", "In this method it has few carriers, whose number rests on a slight overlap of the bands, so these figures are only rough."]}, "run_times": {"this_property": ["r²SCAN single point with band energies, 9 runs (30 atoms, 216 k-points, spin-polarised): from 2.9 min (bands at 55 k-points) to 14 min (bands at 320 k-points) on 16 vCPUs, summing to 74 min.", "BoltzTraP2, band interpolation and Boltzmann transport, 4 runs (30 atoms, 10 bands): from 3 s (55 irreducible k-points) to 7 s (1,098 irreducible k-points) on 4 vCPUs (Intel Xeon), summing to 16 s.", "Together these used 20 vCPU-hours."]}}